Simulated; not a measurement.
{"series": "Al clusters on Ru(0001), with a full layer of H in fcc hollows", "what_changes": "the number of atoms", "about": "These values are gathered from the members' own records, and the series may have further members that aren't given here. A pair of members is compared in the methods that have both. The methods disagree on it if two put it in opposite orders, each by more than any stated margin, and it's otherwise too close to tell if one is within that margin. Signs are counted likewise. A percentage is null where the mean size is within the margin. Agreement between methods doesn't show that they're right.", "quantities": [{"quantity": "heaped less flat, for the whole cluster (positive if flat is lower), in eV", "methods_and_checks": ["Slab DFT in our DFT code, on the lowest flat and heaped clusters that a search with learned potentials and DFT found. Each semilocal method relaxed those, and any hybrid's or VASP's values are single points. A positive binding is a gain. One that breaks or much stretches a bond of the slab counts as reacted, and is used only where no other was found, or where most clusters react. A cluster is heaped if an atom sits on top of others, or stands over 1.2 Å above one and clearly further from the slab, so an upright one counts. Any other is called flat, and can be tilted, puckered or even three-dimensional. Either may be a saddle. This method missed our own marks against measurements. In r²SCAN+rVV10, dimers' binding on metals had a median error of 47% (0.09 eV; always guessing the measured median gives 34%), too strong in 6 of 14, with the right sign in 10 of 11 changes over 0.1 eV. Lone atoms' binding, nearly all on metals, had a median error of 26% (0.53 eV; always guessing the measured median gives 15%), too strong in 21 of 26, with the right sign in 48 of 62 changes over 0.1 eV. Whether the flat cluster of six is the lower gave the observed wetting in 50 of 59 pairs, and wrongly said 'wets' in 9 and 'does not wet' in 0, while guessing that metals alone are wetted gets 50. No nitride, silica or passivated face was among these. The search can miss a form's lowest cluster, and the slab, its mesh or a sheet's cell can be too small. A search of twice the effort from another seed, on 25 random pairs whose surface mostly stays intact, ended over 0.1 eV lower for 8 of 129 structures and as much higher for 1 (by at most 1.2 eV, or 11% of that one's binding against free atoms). It found 6 forms that the first hadn't, and missed 3. With a denser mesh (and a metal one layer thicker) or a wider sheet, the binding per atom of 12 clusters of four against free atoms moved by at most 0.09 eV (2%). Heaped less flat moved by at most 0.11 eV (10% of its mean size), but for one case whose new search missed the lowest heap, by 2.0 eV."], "members": [{"member": "2 atoms", "note": "Its own record lists doubts.", "r²SCAN+rVV10": 1.74, "RPBE": 1.21}, {"member": "3 atoms", "note": "Its own record lists doubts.", "r²SCAN+rVV10": 1.24, "RPBE": 0.85, "PBEsol": 1.32}, {"member": "4 atoms", "note": "A reacted structure lies 0.7 eV lower in r²SCAN+rVV10. Its own record lists doubts.", "r²SCAN+rVV10": 0.33, "RPBE": 0.16, "PBEsol": 0.47}, {"member": "5 atoms", "note": "A reacted structure lies 0.5 eV lower in r²SCAN+rVV10. Its own record lists doubts.", "r²SCAN+rVV10": 0.39, "RPBE": 0.17, "PBEsol": 0.58}, {"member": "6 atoms", "note": "A reacted structure lies 0.9 eV lower in r²SCAN+rVV10. Its own record lists doubts.", "r²SCAN+rVV10": 0.44, "RPBE": 0.0, "PBEsol": 0.67}], "agreement": {"margin": 0.05, "all methods": {"on_each_member's_sign": {"agree": 4, "disagree": 0, "too_close_to_tell": 1}, "on_each_pair's_order": {"agree": 7, "disagree": 2, "too_close_to_tell": 1}}, "RPBE against r²SCAN+rVV10": {"on_each_member's_sign": {"agree": 4, "disagree": 0, "too_close_to_tell": 1}, "on_each_pair's_order": {"agree": 7, "disagree": 1, "too_close_to_tell": 2}, "mean_difference": -0.35, "mean_absolute_difference_as_percent_of_the_mean_size": 42.3, "mean_absolute_difference_in_changes_between_members_as_percent_of_their_mean_size": 25.6}, "PBEsol against r²SCAN+rVV10": {"on_each_member's_sign": {"agree": 4, "disagree": 0}, "on_each_pair's_order": {"agree": 5, "disagree": 0, "too_close_to_tell": 1}, "mean_difference": 0.16, "mean_absolute_difference_as_percent_of_the_mean_size": 26.7, "mean_absolute_difference_in_changes_between_members_as_percent_of_their_mean_size": 18.0}}}, {"quantity": "binding of the last atom, against a lone adatom, in eV", "methods_and_checks": ["Slab DFT in our DFT code, on the lowest flat and heaped clusters that a search with learned potentials and DFT found. Each semilocal method relaxed those, and any hybrid's or VASP's values are single points. A positive binding is a gain. One that breaks or much stretches a bond of the slab counts as reacted, and is used only where no other was found, or where most clusters react. A cluster is heaped if an atom sits on top of others, or stands over 1.2 Å above one and clearly further from the slab, so an upright one counts. Any other is called flat, and can be tilted, puckered or even three-dimensional. Either may be a saddle. This method missed our own marks against measurements. In r²SCAN+rVV10, dimers' binding on metals had a median error of 47% (0.09 eV; always guessing the measured median gives 34%), too strong in 6 of 14, with the right sign in 10 of 11 changes over 0.1 eV. Lone atoms' binding, nearly all on metals, had a median error of 26% (0.53 eV; always guessing the measured median gives 15%), too strong in 21 of 26, with the right sign in 48 of 62 changes over 0.1 eV. Whether the flat cluster of six is the lower gave the observed wetting in 50 of 59 pairs, and wrongly said 'wets' in 9 and 'does not wet' in 0, while guessing that metals alone are wetted gets 50. No nitride, silica or passivated face was among these. The search can miss a form's lowest cluster, and the slab, its mesh or a sheet's cell can be too small. A search of twice the effort from another seed, on 25 random pairs whose surface mostly stays intact, ended over 0.1 eV lower for 8 of 129 structures and as much higher for 1 (by at most 1.2 eV, or 11% of that one's binding against free atoms). It found 6 forms that the first hadn't, and missed 3. With a denser mesh (and a metal one layer thicker) or a wider sheet, the binding per atom of 12 clusters of four against free atoms moved by at most 0.09 eV (2%). Heaped less flat moved by at most 0.11 eV (10% of its mean size), but for one case whose new search missed the lowest heap, by 2.0 eV."], "members": [{"member": "2 atoms", "note": "Its own record lists doubts.", "r²SCAN+rVV10": 0.77, "RPBE": 0.69}, {"member": "3 atoms", "note": "Its own record lists doubts.", "r²SCAN+rVV10": 0.7, "RPBE": 0.67}, {"member": "4 atoms", "note": "A reacted structure lies 0.7 eV lower in r²SCAN+rVV10. Its own record lists doubts.", "r²SCAN+rVV10": 0.49, "RPBE": 0.51, "PBEsol": 0.53}, {"member": "5 atoms", "note": "A reacted structure lies 0.5 eV lower in r²SCAN+rVV10. Its own record lists doubts.", "r²SCAN+rVV10": 0.63, "RPBE": 0.58, "PBEsol": 0.69}, {"member": "6 atoms", "note": "A reacted structure lies 0.9 eV lower in r²SCAN+rVV10. Its own record lists doubts.", "r²SCAN+rVV10": 0.79, "RPBE": 0.67, "PBEsol": 0.76}], "agreement": {"margin": 0.05, "all methods": {"on_each_member's_sign": {"agree": 5, "disagree": 0}, "on_each_pair's_order": {"agree": 7, "disagree": 0, "too_close_to_tell": 3}}, "RPBE against r²SCAN+rVV10": {"on_each_member's_sign": {"agree": 5, "disagree": 0}, "on_each_pair's_order": {"agree": 7, "disagree": 0, "too_close_to_tell": 3}, "mean_difference": -0.052, "mean_absolute_difference_as_percent_of_the_mean_size": 8.9, "mean_absolute_difference_in_changes_between_members_as_percent_of_their_mean_size": 44.6}, "PBEsol against r²SCAN+rVV10": {"on_each_member's_sign": {"agree": 3, "disagree": 0}, "on_each_pair's_order": {"agree": 3, "disagree": 0}, "mean_difference": 0.0233, "mean_absolute_difference_as_percent_of_the_mean_size": 6.8, "mean_absolute_difference_in_changes_between_members_as_percent_of_their_mean_size": 30.0}}}, {"quantity": "energy per atom over the bulk metal, in eV", "methods_and_checks": ["Slab DFT in our DFT code, on the lowest flat and heaped clusters that a search with learned potentials and DFT found. Each semilocal method relaxed those, and any hybrid's or VASP's values are single points. A positive binding is a gain. One that breaks or much stretches a bond of the slab counts as reacted, and is used only where no other was found, or where most clusters react. A cluster is heaped if an atom sits on top of others, or stands over 1.2 Å above one and clearly further from the slab, so an upright one counts. Any other is called flat, and can be tilted, puckered or even three-dimensional. Either may be a saddle. This method missed our own marks against measurements. In r²SCAN+rVV10, dimers' binding on metals had a median error of 47% (0.09 eV; always guessing the measured median gives 34%), too strong in 6 of 14, with the right sign in 10 of 11 changes over 0.1 eV. Lone atoms' binding, nearly all on metals, had a median error of 26% (0.53 eV; always guessing the measured median gives 15%), too strong in 21 of 26, with the right sign in 48 of 62 changes over 0.1 eV. Whether the flat cluster of six is the lower gave the observed wetting in 50 of 59 pairs, and wrongly said 'wets' in 9 and 'does not wet' in 0, while guessing that metals alone are wetted gets 50. No nitride, silica or passivated face was among these. The search can miss a form's lowest cluster, and the slab, its mesh or a sheet's cell can be too small. A search of twice the effort from another seed, on 25 random pairs whose surface mostly stays intact, ended over 0.1 eV lower for 8 of 129 structures and as much higher for 1 (by at most 1.2 eV, or 11% of that one's binding against free atoms). It found 6 forms that the first hadn't, and missed 3. With a denser mesh (and a metal one layer thicker) or a wider sheet, the binding per atom of 12 clusters of four against free atoms moved by at most 0.09 eV (2%). Heaped less flat moved by at most 0.11 eV (10% of its mean size), but for one case whose new search missed the lowest heap, by 2.0 eV."], "members": [{"member": "2 atoms", "note": "Its own record lists doubts.", "r²SCAN+rVV10": 0.34, "RPBE": 0.48}, {"member": "3 atoms", "note": "Its own record lists doubts.", "r²SCAN+rVV10": 0.24, "RPBE": 0.37, "PBEsol": 0.21}, {"member": "4 atoms", "note": "A reacted structure lies 0.7 eV lower in r²SCAN+rVV10. Its own record lists doubts.", "r²SCAN+rVV10": 0.24, "RPBE": 0.35, "PBEsol": 0.2}, {"member": "5 atoms", "note": "A reacted structure lies 0.5 eV lower in r²SCAN+rVV10. Its own record lists doubts.", "r²SCAN+rVV10": 0.21, "RPBE": 0.33, "PBEsol": 0.16}, {"member": "6 atoms", "note": "A reacted structure lies 0.9 eV lower in r²SCAN+rVV10. Its own record lists doubts.", "r²SCAN+rVV10": 0.17, "RPBE": 0.3, "PBEsol": 0.13}], "agreement": {"margin": 0.04, "all methods": {"on_each_member's_sign": {"agree": 5, "disagree": 0}, "on_each_pair's_order": {"agree": 6, "disagree": 0, "too_close_to_tell": 4}}, "RPBE against r²SCAN+rVV10": {"on_each_member's_sign": {"agree": 5, "disagree": 0}, "on_each_pair's_order": {"agree": 6, "disagree": 0, "too_close_to_tell": 4}, "mean_difference": 0.126, "mean_absolute_difference_as_percent_of_the_mean_size": 52.5, "mean_absolute_difference_in_changes_between_members_as_percent_of_their_mean_size": 18.9}, "PBEsol against r²SCAN+rVV10": {"on_each_member's_sign": {"agree": 4, "disagree": 0}, "on_each_pair's_order": {"agree": 2, "disagree": 0, "too_close_to_tell": 4}, "mean_difference": -0.04, "mean_absolute_difference_as_percent_of_the_mean_size": 18.6, "mean_absolute_difference_in_changes_between_members_as_percent_of_their_mean_size": null}}}]}